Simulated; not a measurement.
{"series": "Adsorption of CO on α-Al₂O₃(1-102)", "what_changes": "how the surface is ended", "about": "These values are gathered from the members' own records, and the series may have further members that aren't given here. A pair of members is compared in the methods that have both. The methods disagree on it if two put it in opposite orders, each by more than any stated margin, and it's otherwise too close to tell if one is within that margin. Signs are counted likewise. A percentage is null where the mean size is within the margin. Agreement between methods doesn't show that they're right.", "quantities": [{"quantity": "adsorption energy, in eV", "methods_and_checks": ["Plane-wave PAW DFT, with one adsorbate in a periodic slab's cell. A learned potential proposed the poses, r²SCAN+rVV10 relaxed the best, and the other functionals took its lowest structure, which they relaxed again on metals and left as it was elsewhere, so another form may be lower in them. Each value is for the lowest structure found in which the adsorbate stays whole, counted from the clean slab and the free adsorbate, and is negative for binding. A member that reacted in every start, or in effect in its lowest structure, is missing. Reactions weren't searched for and no barrier was calculated, so a member with no remark on a lower product may be only metastable too. Members can also differ in their cell, as each one's coverage shows, and unlike surfaces in their slab's thickness and in how fully they're ended."], "members": [{"member": "bare α-Al₂O₃(1-102)", "note": "0.8 per nm²; C bonded to the surface's Al at 2.17 Å", "r²SCAN+rVV10": -0.72, "rev-vdW-DF2": -0.65, "RPBE-D3": -0.6, "HSE06-D3": -0.69, "ωB97M-V": -0.62}, {"member": "fluorinated α-Al₂O₃(1-102), with 8.2 terminal F and 8.2 bridging F per nm²", "note": "0.8 per nm²; C bonded to the surface's Al at 2.14 Å, with 2 Al–O and 1 Al–F bonds of the slab opened; counted from a metastable form of the clean slab; its class is unchecked against measurements", "r²SCAN+rVV10": -0.79, "rev-vdW-DF2": -0.69, "RPBE-D3": -0.64, "HSE06-D3": -0.7, "ωB97M-V": -0.69}, {"member": "hydroxylated α-Al₂O₃(1-102), with 4.1 terminal OH and 4.1 bridging OH per nm²", "note": "0.8 per nm²; C bonded to the surface's Al at 2.18 Å; counted from a metastable form of the clean slab; its class is unchecked against measurements", "r²SCAN+rVV10": -0.83, "rev-vdW-DF2": -0.69, "RPBE-D3": -0.63, "HSE06-D3": -0.76, "ωB97M-V": -0.72}], "agreement": {"margin": 0.05, "all methods": {"on_each_member's_sign": {"agree": 3, "disagree": 0}, "on_each_pair's_order": {"agree": 0, "disagree": 0, "too_close_to_tell": 3}}, "rev-vdW-DF2 against r²SCAN+rVV10": {"on_each_member's_sign": {"agree": 3, "disagree": 0}, "on_each_pair's_order": {"agree": 0, "disagree": 0, "too_close_to_tell": 3}, "mean_difference": 0.103, "mean_absolute_difference_as_percent_of_the_mean_size": 13.2, "mean_absolute_difference_in_changes_between_members_as_percent_of_their_mean_size": 63.6}, "RPBE-D3 against r²SCAN+rVV10": {"on_each_member's_sign": {"agree": 3, "disagree": 0}, "on_each_pair's_order": {"agree": 0, "disagree": 0, "too_close_to_tell": 3}, "mean_difference": 0.157, "mean_absolute_difference_as_percent_of_the_mean_size": 20.1, "mean_absolute_difference_in_changes_between_members_as_percent_of_their_mean_size": 72.7}, "HSE06-D3 against r²SCAN+rVV10": {"on_each_member's_sign": {"agree": 3, "disagree": 0}, "on_each_pair's_order": {"agree": 1, "disagree": 0, "too_close_to_tell": 2}, "mean_difference": 0.0633, "mean_absolute_difference_as_percent_of_the_mean_size": 8.1, "mean_absolute_difference_in_changes_between_members_as_percent_of_their_mean_size": 54.5}, "ωB97M-V against r²SCAN+rVV10": {"on_each_member's_sign": {"agree": 3, "disagree": 0}, "on_each_pair's_order": {"agree": 2, "disagree": 0, "too_close_to_tell": 1}, "mean_difference": 0.103, "mean_absolute_difference_as_percent_of_the_mean_size": 13.2, "mean_absolute_difference_in_changes_between_members_as_percent_of_their_mean_size": 9.1}}}]}